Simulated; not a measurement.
{"series": "Selective deposition: each precursor on a layer of BuPO₃H₂ [butylphosphonic acid] on Cu₂O(100) with 5.6 bridging OH per nm² (a model of copper's native oxide)", "what_changes": "the precursor", "about": "These values are gathered from the members' own records, and the series may have further members that aren't given here. A pair of members is compared in the methods that have both. The methods disagree on it if two put it in opposite orders, each by more than any stated margin, and it's otherwise too close to tell if one is within that margin. Signs are counted likewise. A percentage is null where the mean size is within the margin. Agreement between methods doesn't show that they're right.", "quantities": [{"quantity": "the whole precursor's adsorption energy on the full layer, in eV", "methods_and_checks": ["Plane-wave PAW DFT on slabs in the DFT code. Learned potentials proposed the structures, r²SCAN+rVV10 converged them, and any other method is a single point on those. Energies have no zero-point terms. Each member has the fastest of its searched reactions, by transition-state theory at 250 °C and 10 Pa, so the sort can change along the series. A product can fall back until its by-product leaves, or until a further step uses it up, which is assumed to take a second. An H atom that splits off an arriving molecule on a metal is assumed not to return. The layer is one packing in a small periodic cell, on an ideal slab, and a missing molecule repeats in every cell. A real layer has a range of gaps, and boundaries and dirt, and can spread aside to make room. A co-reactant can also change it, as by hydrolysing a silane's remaining ligands. So these numbers don't say whether a real film grows. No barrier in a layer has been checked against a measurement. Forty cases on layers were searched again, from another seed and with twice the effort. In r²SCAN+rVV10, 76 bound states moved by 0.06 eV on average (5% of the binding), and three were lower by 0.2 to 0.9 eV. 126 reactions' tops moved by 0.15 eV (13% of their mean distance from the gas's level): 12 were lower by 0.2 to 1.3 eV, and 14 higher by 0.2 to 1.0. So the fastest rate at 250 °C moved over a hundredfold on 17 of 75 faces. Both searches share their potentials and their rules for sites, and can miss the same path. These are calculated steps on ideal slabs, and no forecast of whether or where a film grows, even where the methods agree. A rule that we built on such steps called 22 of 50 published cases of selective deposition rightly (44%), where always saying “no selectivity” gets 25."], "members": [{"member": "HfCl₄ [hafnium tetrachloride]", "r²SCAN+rVV10": -0.32, "rev-vdW-DF2": -0.27, "optB88-vdW": -0.42, "HSE06-D3(BJ)": -0.37}, {"member": "MoCl₅ [molybdenum pentachloride]", "note": "It's held by a transfer of charge, with no bond, and so this depends on its coverage.", "r²SCAN+rVV10": -0.85, "rev-vdW-DF2": -0.64, "optB88-vdW": -0.88, "HSE06-D3(BJ)": -0.57}, {"member": "Ru(tmm)(CO)₃ [tricarbonyl(trimethylenemethane)ruthenium]", "r²SCAN+rVV10": -0.37, "rev-vdW-DF2": -0.32, "optB88-vdW": -0.49, "HSE06-D3(BJ)": -0.38}]}, {"quantity": "the energy of the fastest reaction's top on the full layer, from the reactants, in eV", "methods_and_checks": ["Plane-wave PAW DFT on slabs in the DFT code. Learned potentials proposed the structures, r²SCAN+rVV10 converged them, and any other method is a single point on those. Energies have no zero-point terms. Each member has the fastest of its searched reactions, by transition-state theory at 250 °C and 10 Pa, so the sort can change along the series. A product can fall back until its by-product leaves, or until a further step uses it up, which is assumed to take a second. An H atom that splits off an arriving molecule on a metal is assumed not to return. The layer is one packing in a small periodic cell, on an ideal slab, and a missing molecule repeats in every cell. A real layer has a range of gaps, and boundaries and dirt, and can spread aside to make room. A co-reactant can also change it, as by hydrolysing a silane's remaining ligands. So these numbers don't say whether a real film grows. No barrier in a layer has been checked against a measurement. Forty cases on layers were searched again, from another seed and with twice the effort. In r²SCAN+rVV10, 76 bound states moved by 0.06 eV on average (5% of the binding), and three were lower by 0.2 to 0.9 eV. 126 reactions' tops moved by 0.15 eV (13% of their mean distance from the gas's level): 12 were lower by 0.2 to 1.3 eV, and 14 higher by 0.2 to 1.0. So the fastest rate at 250 °C moved over a hundredfold on 17 of 75 faces. Both searches share their potentials and their rules for sites, and can miss the same path. These are calculated steps on ideal slabs, and no forecast of whether or where a film grows, even where the methods agree. A rule that we built on such steps called 22 of 50 published cases of selective deposition rightly (44%), where always saying “no selectivity” gets 25."], "members": [{"member": "HfCl₄ [hafnium tetrachloride]", "note": "[C₄H₉O₃P]H* + HfCl₄ → [C₄H₉O₃P]HfCl₃* + HCl, where the inhibitor's group is in square brackets. Its top is a constrained structure, and no saddle.", "r²SCAN+rVV10": 4.09, "rev-vdW-DF2": 4.29, "optB88-vdW": 4.07, "HSE06-D3(BJ)": 4.13}, {"member": "MoCl₅ [molybdenum pentachloride]", "note": "[C₄H₉O₃P]H* + MoCl₅ → [C₄H₉O₃P]MoCl₄* + HCl, where the inhibitor's group is in square brackets. Its top is a constrained structure, and no saddle. Somewhere on its path other bonds changed too, or an inhibitor was pushed up.", "rev-vdW-DF2": 4.59, "optB88-vdW": 4.35, "HSE06-D3(BJ)": 4.36}, {"member": "Ru(tmm)(CO)₃ [tricarbonyl(trimethylenemethane)ruthenium]", "note": "[C₄H₁₀O₃P]* + Ru(tmm)(CO)₃ → [C₄H₁₀O₃P]Ru(tmm)(CO)₂* + CO, where the inhibitor's group is in square brackets. Its top is a constrained structure, and no saddle. Somewhere on its path other bonds changed too, or an inhibitor was pushed up.", "rev-vdW-DF2": 6.79, "optB88-vdW": 6.44, "HSE06-D3(BJ)": 7.0}]}, {"quantity": "the whole precursor's adsorption energy on the layer with one molecule missing, in eV", "methods_and_checks": ["Plane-wave PAW DFT on slabs in the DFT code. Learned potentials proposed the structures, r²SCAN+rVV10 converged them, and any other method is a single point on those. Energies have no zero-point terms. Each member has the fastest of its searched reactions, by transition-state theory at 250 °C and 10 Pa, so the sort can change along the series. A product can fall back until its by-product leaves, or until a further step uses it up, which is assumed to take a second. An H atom that splits off an arriving molecule on a metal is assumed not to return. The layer is one packing in a small periodic cell, on an ideal slab, and a missing molecule repeats in every cell. A real layer has a range of gaps, and boundaries and dirt, and can spread aside to make room. A co-reactant can also change it, as by hydrolysing a silane's remaining ligands. So these numbers don't say whether a real film grows. No barrier in a layer has been checked against a measurement. Forty cases on layers were searched again, from another seed and with twice the effort. In r²SCAN+rVV10, 76 bound states moved by 0.06 eV on average (5% of the binding), and three were lower by 0.2 to 0.9 eV. 126 reactions' tops moved by 0.15 eV (13% of their mean distance from the gas's level): 12 were lower by 0.2 to 1.3 eV, and 14 higher by 0.2 to 1.0. So the fastest rate at 250 °C moved over a hundredfold on 17 of 75 faces. Both searches share their potentials and their rules for sites, and can miss the same path. These are calculated steps on ideal slabs, and no forecast of whether or where a film grows, even where the methods agree. A rule that we built on such steps called 22 of 50 published cases of selective deposition rightly (44%), where always saying “no selectivity” gets 25."], "members": [{"member": "HfCl₄ [hafnium tetrachloride]", "r²SCAN+rVV10": -0.5, "rev-vdW-DF2": -0.44, "optB88-vdW": -0.69, "HSE06-D3(BJ)": -0.6}, {"member": "MoCl₅ [molybdenum pentachloride]", "note": "It's held by a transfer of charge, with no bond, and so this depends on its coverage.", "r²SCAN+rVV10": -1.29, "rev-vdW-DF2": -0.94, "optB88-vdW": -1.27, "HSE06-D3(BJ)": -0.95}, {"member": "Ru(tmm)(CO)₃ [tricarbonyl(trimethylenemethane)ruthenium]", "r²SCAN+rVV10": -0.63, "rev-vdW-DF2": -0.54, "optB88-vdW": -0.83, "HSE06-D3(BJ)": -0.61}]}, {"quantity": "the energy of the fastest reaction's top on the layer with one molecule missing, from the reactants, in eV", "methods_and_checks": ["Plane-wave PAW DFT on slabs in the DFT code. Learned potentials proposed the structures, r²SCAN+rVV10 converged them, and any other method is a single point on those. Energies have no zero-point terms. Each member has the fastest of its searched reactions, by transition-state theory at 250 °C and 10 Pa, so the sort can change along the series. A product can fall back until its by-product leaves, or until a further step uses it up, which is assumed to take a second. An H atom that splits off an arriving molecule on a metal is assumed not to return. The layer is one packing in a small periodic cell, on an ideal slab, and a missing molecule repeats in every cell. A real layer has a range of gaps, and boundaries and dirt, and can spread aside to make room. A co-reactant can also change it, as by hydrolysing a silane's remaining ligands. So these numbers don't say whether a real film grows. No barrier in a layer has been checked against a measurement. Forty cases on layers were searched again, from another seed and with twice the effort. In r²SCAN+rVV10, 76 bound states moved by 0.06 eV on average (5% of the binding), and three were lower by 0.2 to 0.9 eV. 126 reactions' tops moved by 0.15 eV (13% of their mean distance from the gas's level): 12 were lower by 0.2 to 1.3 eV, and 14 higher by 0.2 to 1.0. So the fastest rate at 250 °C moved over a hundredfold on 17 of 75 faces. Both searches share their potentials and their rules for sites, and can miss the same path. These are calculated steps on ideal slabs, and no forecast of whether or where a film grows, even where the methods agree. A rule that we built on such steps called 22 of 50 published cases of selective deposition rightly (44%), where always saying “no selectivity” gets 25."], "members": [{"member": "HfCl₄ [hafnium tetrachloride]", "note": "O–H* + HfCl₄ → O–HfCl₃* + HCl. Its top is a constrained structure, and no saddle. The path was still rising at its top, so the true one may be higher, unless that rise was only the springs' strain.", "r²SCAN+rVV10": 0.58, "rev-vdW-DF2": 1.14, "optB88-vdW": 0.91, "HSE06-D3(BJ)": 0.68}, {"member": "MoCl₅ [molybdenum pentachloride]", "note": "[C₄H₉O₃P]H* + MoCl₅ → [C₄H₉O₃P]MoCl₄* + HCl, where the inhibitor's group is in square brackets. Its top is a constrained structure, and no saddle. The path was still rising at its top, so the true one may be higher, unless that rise was only the springs' strain. Somewhere on its path other bonds changed too, or an inhibitor was pushed up.", "r²SCAN+rVV10": 0.6, "rev-vdW-DF2": 1.26, "optB88-vdW": 0.89, "HSE06-D3(BJ)": 0.59}, {"member": "Ru(tmm)(CO)₃ [tricarbonyl(trimethylenemethane)ruthenium]", "note": "Ru(tmm)(CO)₃ → Ru(tmm)(CO)₂* + CO. Its top is a constrained structure, and no saddle. Somewhere on its path other bonds changed too, or an inhibitor was pushed up.", "rev-vdW-DF2": 3.59, "optB88-vdW": 3.21, "HSE06-D3(BJ)": 3.64}]}]}